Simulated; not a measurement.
{"formula": "KCm2NbO6", "space_group": "C2/m", "property": "Bader charges", "method": {"name": "r²SCAN, with Bader's analysis of the density", "program": "our DFT code", "known_error": "In our tests on over 100 crystals, our DFT code's and VASP's mean charges of an element differed by 0.01 e in the median, and by about 0.3 e at most, in perchlorates, where our DFT code's match a calculation with all the electrons."}, "notes": ["Sites are numbered by element in the order of the structure's list, and are given only where an element's atoms differ by 0.05 e or more.", "A Bader charge is not an oxidation state: in a salt it's usually smaller, and in an alloy it also counts how the atoms share the space.", "Our own script averages the atoms' charges, and gives any maximum of the density on a bond between two like atoms of a non-metal or metalloid to those atoms.", "The values leave out spin–orbit coupling.", "The remaining notes are on the crystal's structure and ground state.", "Nearly all the compounds of Cm from which the hull is built are copies of like elements' compounds, so a missing competing phase is likelier than usual.", "The gap in r²SCAN is typically 20 to 30% too narrow, by our tests.", "With spin–orbit coupling a gap in r²SCAN is usually too narrow, so it needn't be nearer the real one than the gap without.", "r²SCAN can choose the wrong magnetic order, or give one to a crystal that really has none."], "caution": "The crystal's structure or ground state is in some doubt; see the notes after the results.", "values": {"mean_charges_e": {"K": 0.83, "Cm": 2.14, "Nb": 2.71, "O": -1.3}, "charges_of_unlike_sites_e": {"O1": -1.34, "O2": -1.23, "O3": -1.29, "O4": -1.34}, "mean_basin_volumes_Å3": {"K": 17.5, "Cm": 17.3, "Nb": 10.4, "O": 14.5}}, "structure": {"cell": {"a": 12.536, "b": 5.686, "c": 8.716, "beta": 105.95}, "sites": [["K", "4i", 0.1155, 0, 0.4784], ["Cm", "4i", 0.1292, 0, 0.9295], ["Cm", "4i", 0.4115, 0, 0.7969], ["Nb", "4i", 0.3411, 0, 0.2973], ["O", "4g", 0, 0.2509, 0], ["O", "4i", 0.3265, 0, 0.5009], ["O", "8j", 0.0479, 0.2667, 0.7091], ["O", "8j", 0.2348, 0.2343, 0.168]], "relaxed_in": "r²SCAN", "starting_structure": "a guess, made by putting other elements into another crystal's structure, with its cell estimated from like compounds, by learned potentials and a fit to DFT's volumes"}, "ground_state": {"method": "r²SCAN", "program": "our DFT code", "energy_above_hull_meV_per_atom": 0, "magnetic_order": "antiferromagnetic"}, "notes_on_the_results": {"notes": ["The remaining notes are on the crystal's structure and ground state.", "The ground state's band edges weren't searched for again with spin–orbit coupling, so its gap with that may be too wide."]}, "run_times": {"this_property": ["Our DFT code, r²SCAN single point with Bader charges (40 atoms, 81 k-points, spin-polarised): 42 s on 16 vCPUs (AMD EPYC)."]}}